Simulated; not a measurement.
{"series": "Vacancies, alone or with a guest, diffusing along the coincidence interface of Si-terminated CoSi2(111) with Ti(0001)", "what_changes": "the moving element", "about": "These values are gathered from the members' own records, and the series may have further members that aren't given here. A pair of members is compared in the methods that have both. The methods disagree on it if two put it in opposite orders, each by more than any stated margin, and it's otherwise too close to tell if one is within that margin. Signs are counted likewise. A percentage is null where the mean size is within the margin. Agreement between methods doesn't show that they're right.", "quantities": [{"quantity": "migration barrier in the easiest direction, in eV", "methods_and_checks": ["r²SCAN forms and saddles in the DFT code, from a learned potential's search, with the other methods as single points on those structures, scaled to their own lattices. They're at 0 K, with one defect in a small periodic cell. Each migration barrier counts from the lowest state in its own cell, so an interface that binds the mover can have a higher one than the crystal and still carry more. A migration barrier leaves out the cost of forming the defect. Antisites weren't sought beside a guest, while one of the host's own defects stands for any small group that was found with that atom less or more. Guests weren't tried inside the liner or cap. This sort missed its lab check, of activation energies along wires' interfaces. Differences between liners or caps were off by 0.39 eV, or 128% of their measured size. Real liners and caps are often amorphous, and ours are crystals. "], "members": [{"member": "the Si vacancy", "note": "For the Si vacancy, at the interface: the host can rebuild around it into a structure that is 0.93 eV lower in r²SCAN, at the relaxations' settings. That was set aside, so its forms here are only metastable, and a route through rebuilt ones might have a lower top. For the Si vacancy, at the interface: in r²SCAN, the cell without the defect is magnetic, which may be an artefact. For the Si vacancy, at the interface: the final single point at its lowest form is magnetic, which lowers it by 0.26 eV in r²SCAN, and it wasn't relaxed in that state. For the Si vacancy, at the interface: the final single point at its highest point along [-101] is magnetic, which lowers it by 0.27 eV in r²SCAN, and it wasn't relaxed in that state.", "r²SCAN": 1.6, "PBEsol": 1.38, "RPBE": 1.35}, {"member": "S in place of Co, with one Co vacancy", "note": "At the interface its lowest form is Si on Co and an empty site of Co. For S in place of Co, with one Co vacancy, at the interface: the host can rebuild around it into a structure that is 2.56 eV lower in r²SCAN, at the relaxations' settings. That was set aside, so its forms here are only metastable, and a route through rebuilt ones might have a lower top. For S in place of Co, with one Co vacancy, at the interface: its lowest form has an atom on another element's site, and might come apart. Such forms weren't sought systematically, so other cells may have one that was missed. In r²SCAN, at the relaxations' settings, it lies 1.39 eV under the lowest relaxed form with none, from which its barriers would be that much lower. For S in place of Co, with one Co vacancy, at the interface: its route along [-101] passes a form with an atom on another element's site, and such routes weren't sought systematically. For S in place of Co, with one Co vacancy, at the interface: in r²SCAN, the cell without the defect is magnetic, which may be an artefact. For S in place of Co, with one Co vacancy, at the interface: it probably lies lower just beyond the searched zone, so it may not stay at the interface. For S in place of Co, with one Co vacancy, at the interface: the final single point at its lowest form is magnetic, which lowers it by 0.24 eV in r²SCAN, and it wasn't relaxed in that state. For S in place of Co, with one Co vacancy, at the interface: the final single point at its highest point along [-101] is magnetic, which lowers it by 0.19 eV in r²SCAN, and it wasn't relaxed in that state. At the interface a lone Co vacancy's lowest route passes through antisites in r²SCAN. Those weren't sought systematically beside the guest, so the guest's barrier may be too high, and its values don't compare with that vacancy's.", "r²SCAN": 2.78, "PBEsol": 2.6, "RPBE": 2.41}, {"member": "S in place of Si, with one Si vacancy", "note": "For S in place of Si, with one Si vacancy, at the interface: the host can rebuild around it into a structure that is 2.52 eV lower in r²SCAN, at the relaxations' settings. That was set aside, so its forms here are only metastable, and a route through rebuilt ones might have a lower top. For S in place of Si, with one Si vacancy, at the interface: in r²SCAN, the cell without the defect is magnetic, which may be an artefact. For S in place of Si, with one Si vacancy, at the interface: the final single point at its lowest form is magnetic, which lowers it by 0.21 eV in r²SCAN, and it wasn't relaxed in that state. For S in place of Si, with one Si vacancy, at the interface: the final single point at its highest point along [-101] is magnetic, which lowers it by 0.19 eV in r²SCAN, and it wasn't relaxed in that state.", "r²SCAN": 3.85, "PBEsol": 3.57, "RPBE": 3.4}, {"member": "the Co vacancy", "note": "For the Co vacancy, at the interface: in this narrow cell it can travel through its periodic image, by a closed row of displaced atoms or by leaving a part of itself behind, which is no lone defect's route. Such forms, and the hops whose proposed paths do so, were set aside, though one such form lies 0.30 eV lower in r²SCAN, at the relaxations' settings. For the Co vacancy, at the interface: the host can rebuild around it into a structure that is 2.10 eV lower in r²SCAN, at the relaxations' settings. That was set aside, so its forms here are only metastable, and a route through rebuilt ones might have a lower top. For the Co vacancy, at the interface: in r²SCAN, the cell without the defect is magnetic, which may be an artefact. For the Co vacancy, at the interface: the final single point at its lowest form is magnetic, which lowers it by 0.25 eV in r²SCAN, and it wasn't relaxed in that state. For the Co vacancy, at the interface: the final single point at its highest point along [-101] is magnetic, which lowers it by 0.20 eV in r²SCAN, and it wasn't relaxed in that state.", "r²SCAN": 2.97, "PBEsol": 2.69, "RPBE": 2.33}], "agreement": {"margin": 0.05, "all methods": {"on_each_member's_sign": {"agree": 4, "disagree": 0}, "on_each_pair's_order": {"agree": 5, "disagree": 1}}, "PBEsol against r²SCAN": {"on_each_member's_sign": {"agree": 4, "disagree": 0}, "on_each_pair's_order": {"agree": 6, "disagree": 0}, "mean_difference": -0.24, "mean_absolute_difference_as_percent_of_the_mean_size": 8.6, "mean_absolute_difference_in_changes_between_members_as_percent_of_their_mean_size": 5.2}, "RPBE against r²SCAN": {"on_each_member's_sign": {"agree": 4, "disagree": 0}, "on_each_pair's_order": {"agree": 5, "disagree": 1}, "mean_difference": -0.427, "mean_absolute_difference_as_percent_of_the_mean_size": 15.3, "mean_absolute_difference_in_changes_between_members_as_percent_of_their_mean_size": 18.0}}}, {"quantity": "segregation energy of the lowest state, in eV (negative where it's bound)"}, {"quantity": "migration barrier in the easiest direction less the perfect crystal's, in eV"}, {"quantity": "activation energy of that mover's dilute flux in the easiest direction less the perfect crystal's, in eV (with the segregation energy counted)"}]}